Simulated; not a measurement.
{"film": "amorphous In–Ga oxide (In:Ga = 1:1)", "defect": "a doubly ionised oxygen vacancy", "series": "Oxygen vacancies in whole cells of amorphous In–Ga–Zn oxides, from film to film", "method": "Plane-wave PAW DFT in our DFT code, at the one k-point (¼, ¼, ¼) and at the film's own fixed lattice. r²SCAN found the structures, with the middle of a smooth cutoff at 330 eV in the searches and then at 540 eV. HSE06, DD-PBE0 and HISS are single points at those structures, at 510 eV. DD-PBE0 has 1/ε∞ = 0.275 of exact exchange, by the film's calculated ε∞, and HISS is a double range-separated hybrid. An even number of electrons was relaxed without spin, and then tested for a lower magnetic state in r²SCAN, but not in the hybrids. \"HSE06, relaxed\" has each structure converged again in HSE06. The search alone was at the k-point (½, ½, ½). A site is named by the metals about its O in the perfect film. A vacancy's site is the O's place that is left over when all O are matched to those by the least movement. The vacancy was relaxed at every O, and again with each near O halfway into it. Further starts came from a learned potential, which relaxed nine hard shakes at every O, and annealed the 16 lowest sites for 16 ps at up to 900 K. The neutral vacancy was relaxed at every O and about the lowest ionised forms, with metals drawn together, but had no anneal of its own, which may raise the level. A neutral form counts only if it keeps its electrons, though one that gives them to the conduction band may lie lower. A minimum or a hop wasn't kept if its atoms that move over 0.5 Å (16 or more, for a neutral form) form a chain across the cell, and so join their own images. A glass can relax for good when it's disturbed. So at low or limiting minima the defect was undone and the film relaxed, and any gain of over 0.05 eV was added back there, and at each minimum that is nearer to that film than to the first. That test can miss a gain, so a low site may still owe some of its depth to one. It can also find a gain that a form hadn't taken, which puts that form too high. A vacancy's O was put back in its own place and in other holes, 24 of them for the lowest sites. Hops between those minima were then tried in rounds, the likeliest to carry the flow first, by nudged elastic bands, and each saddle was converged and relaxed down both sides. It gets the lesser of their gains, and lies no lower than either. A converged elastic band also joins its own ends, at its top, and a low one that failed to was run longer, with twice the images. A band can step over a narrow saddle or a gain, or pass through a minimum or a hop that spans the cell, and so may join its ends too low. A minimum's chain across the cell was counted from the first film. But once the search had ended, up to two refused minima of charge +2 were tested further, if they lay over 0.05 eV under the lowest and had no chain as counted from a film that had relaxed for good. Each was kept if it stayed that low after more tests for a gain, and also after allowing for its change against plain vacancies in a cell four times as large. A gain that those tests found was also added back at any kept minimum that is nearer to its film than to every earlier one. The long-range barrier is the top of the lowest way that was found from a site to its own periodic image, over the cell's lowest site, without the zero-point energy. The diffusivity D is that of one defect in equilibrium on the whole periodic network, as the mean of three axes. The search aims at the lowest way in any direction, so D is often that of one channel, which repeats from cell to cell. Rates are from harmonic transition-state theory with quantum modes and no thermal expansion, times Skodje and Truhlar's tunnelling factor for a parabolic barrier. A prefactor is one saddle's rate divided by exp(−barrier/kT), so it includes the zero-point energy, which the barrier leaves out. Every method's rate has r²SCAN's prefactor, in which any other mode within 15 cm⁻¹ of zero counts as 15. The modes are the whole cell's, at the search's settings. A site's share of the time includes its vibrations' free energy, and a rate from the lowest site counts only for that site's share. Only the sites and saddles that matter most were converged at 540 eV, and have their own hybrids and modes. The rest keep the search's energies, moved as those moved on average, though a hybrid can reorder them by a few tenths of an eV. A linear fit of ours, of the hybrids' energies to interatomic distances, then picked any further minima of charge +2 that a hybrid might put under the lowest, and up to three of those were converged too. One was passed over if it lay in another relaxed film, or if its own or a neighbour's undoing showed a gain in r²SCAN, or by that fit one of over half its depth in a hybrid. No value is the fit's. It also picked saddles to converge, where their assumed heights made a hybrid's way across seem too low or too high. A step's free energy is never taken as lower than that of either end. Where unconverged minima more than halved D in that way, the weightiest were converged too. A missed hop would make D too low, and a missed deeper site too high. A real film also has rarer and deeper sites than one cell, and other defects that trap, so fewer defects should move more slowly there. A formation energy has the Fermi level at the same method's conduction edge, with the atoms at rest, counts O from ½O₂ and H from ½H₂, and has Kumagai and Oba's correction for a charge's images, as the mean over the cell's converged structures at that charge. The level is the Fermi level at which the lowest forms that were found at the two charges tie, wherever they lie in the cell. It's counted from that edge, so one in the gap is negative. D is the vacancy's, as the net flow of O that it carries, and not a tracer's. D at the edge is for the Fermi level at the conduction edge, if the ionised vacancy freely becomes the cell's lowest neutral one, which is assumed not to move. That one's hops would raise it, and a lower neutral form would lower it. It leaves out the charge +1, and the change in vibrations between those two. In, Ga and Zn count as bonded to O within 2.65, 2.35 and 2.5 Å, and to H within 2.45, 2.2 and 2.25. A bond to O is broken or made if it passes that by 0.15 Å on both sides.", "film's_making": "The film is modelled by 8 cubic, periodic and stoichiometric cells of 180 atoms, with no surface and no hydrogen of their own. A learned potential cooled each from a melt, at 10 K/ps from 1,900 to 700 K, at no pressure. r²SCAN relaxed the cells to zero pressure, though a cube keeps a shear stress of about 1 GPa, and aged them: it put a vacancy (neutral, and +2) or a proton at each O, or a hydride beside each metal atom, relaxed, undid that and relaxed again, and kept any form that was over 0.04 eV lower with no O–O or metal–metal bond. A wider search can still find lower ones. A sputtered or ALD film isn't made so, and its structure may differ.", "known_errors": "An ionised vacancy's change fills much of so small a cell, so one cell's figures are rough. In six cells of different compositions, r²SCAN's search went on with more starts at every O, about 65% more hops and a longer anneal at 1,000 K. That found a lower way across in three, by 0.10 to 0.32 eV, and moved the barrier by 0.13 eV (root mean square; 9%) and D at 300 °C by 0.9 of a decade. In 12 cells the lowest site and the two weightiest saddles were converged again in a cell eight times as large, in r²SCAN at the lower cutoff and with no new search. The heights of 19 saddles moved by 0.27 eV (root mean square; 19% of the mean barrier), and by up to 0.8, while 5 didn't converge. None of those cells was of lowered density. A minimum that is nearer to several relaxed films than to the first takes the greatest of their gains, which may be too much. At the search's own sites every method takes r²SCAN's gain, which the lowest has in about a third of the cells. Some of a site's depth in a hybrid may be a gain of the film's that r²SCAN lacks. The remaining tests were of single hops in such films. At the full cutoff and with opposite finite differences, 12 hops' r²SCAN prefactors moved by 0.08 of a decade (root mean square; 20%), but the harmonic approximation itself wasn't tested. At the same structures, 31 r²SCAN barriers differed in VASP by 0.05 eV (root mean square; 6%). Against the RPA at the same structures, 36 barriers of defects with H were on average 12% lower in r²SCAN, and 7 to 8% in HSE06 and DD-PBE0, while HISS's scattered by 12%. For 24 of bare vacancies, the root mean square difference was 5% in HSE06 and DD-PBE0, 10% in r²SCAN and 14% in HISS.", "lab_check": "We found no measured barrier or rate that is known to be this defect's, so these values are unchecked. Models of films' anneals and transistors' drift that were built on like calculations have missed their tests against measurements.", "cell": {"name": "cell 4", "atoms": "In36 Ga36 O108", "side_Å": 13.31, "film's_density_g/cm³": 6.02, "defects_per_cm³": "4e+20"}, "search": "822 relaxations and 630 tried hops gave 499 minima and 303 saddles that were kept. Of those, 8 sites and 10 tops were converged at 540 eV and kept, which in r²SCAN at 300 °C have 100% of the defect's time and 52% of the resistance. The main ones are given.", "lowest_sites": [{"site": "O 115 (In4)", "film's_change": {"furthest_move": "O by 2.30 Å", "move_over_0.5_Å": "11 O, 5 In and 2 Ga", "bonds_broken": "7 In–O and 3 Ga–O", "bonds_made": "11 In–O and 2 Ga–O"}, "over_the_lowest_eV": {"r²SCAN": 0.0, "HSE06": 0.13, "DD-PBE0": 0.19, "HISS": 0.63, "HSE06, relaxed": 0.12}, "share_of_the_defect's_time_in_r²SCAN": {"100 °C": "92%", "400 °C": "84%"}, "notes": ["Here or in a minimum beside it the film itself has relaxed for good, for which 0.19 eV, from the search, was added to every method's energy."]}, {"site": "O 115 (In4)", "film's_change": {"furthest_move": "In by 1.81 Å", "move_over_0.5_Å": "2 In and 2 O", "bonds_broken": "4 In–O and 1 Ga–O", "bonds_made": "8 In–O"}, "over_the_lowest_eV": {"r²SCAN": 0.0, "HSE06": 0.08, "DD-PBE0": 0.1, "HISS": 0.36, "HSE06, relaxed": 0.07}, "share_of_the_defect's_time_in_r²SCAN": {"100 °C": "6%", "400 °C": "10%"}}, {"site": "O 167 (In3Ga)", "film's_change": {"furthest_move": "Ga by 1.65 Å", "move_over_0.5_Å": "2 Ga, 1 In and 3 O", "bonds_broken": "4 In–O and 2 Ga–O", "bonds_made": "4 In–O and 2 Ga–O"}, "over_the_lowest_eV": {"r²SCAN": 0.03, "HSE06": 0.0, "DD-PBE0": 0.0, "HISS": 0.11, "HSE06, relaxed": 0.0}, "share_of_the_defect's_time_in_r²SCAN": {"100 °C": "0%", "400 °C": "0%"}}, {"site": "O 164 (In3Ga)", "film's_change": {"furthest_move": "Ga by 1.76 Å", "move_over_0.5_Å": "3 Ga, 3 In and 5 O", "bonds_broken": "6 In–O and 4 Ga–O", "bonds_made": "5 In–O and 3 Ga–O"}, "over_the_lowest_eV": {"r²SCAN": 0.26, "HSE06": 0.05, "DD-PBE0": 0.03, "HISS": 0.0, "HSE06, relaxed": 0.06}, "share_of_the_defect's_time_in_r²SCAN": {"100 °C": "0%", "400 °C": "0%"}, "notes": ["The fit picked this site."]}], "lowest_way_across_in_r²SCAN": {"steps": 19, "sites": "O 115 (In4), O 110 (In2Ga), O 167 (In3Ga), O 175 (In2Ga), O 167 (In3Ga), O 179 (InGa2), O 115 (In4), O 179 (InGa2), O 151 (In3), O 115 (In4)"}, "limiting_steps": [{"step": "the film rearranges about the defect", "top": "a saddle", "sites": ["In4"], "O_moves_Å": 0.93, "film's_change": {"furthest_move": "O by 0.93 Å", "move_over_0.5_Å": "1 O and 1 In", "bonds_broken": "1 Ga–O", "bonds_made": "2 In–O"}, "moving_O's_metals": "In at 2.02 Å (4 O), Ga at 2.03 Å (5 O), Ga at 2.30 Å (5 O)", "atoms_within_3.5_Å_of_the_moving_O_xyz": "O 0.00 0.00 0.00; In -0.26 -0.10 -2.00; Ga 1.76 0.90 0.47; Ga 0.65 -1.64 1.49; O 0.64 2.47 0.44; O 1.77 -0.20 1.94; In -1.38 2.10 1.11; O -1.14 -1.56 2.15; O 2.92 0.38 -0.89; O -1.91 -1.32 -2.22; O 1.17 -3.03 0.37", "imaginary_wavenumber_cm⁻¹": 90, "over_the_lowest_site_eV": {"r²SCAN": 1.51, "HSE06": 1.7, "DD-PBE0": 1.8, "HISS": 2.37, "HSE06, relaxed": 1.69}, "prefactor_from_r²SCAN's_lowest_site_THz": {"100 °C": 14.0, "200 °C": 13.0, "300 °C": 13.0, "400 °C": 13.0}, "share_of_the_network's_resistance_in_r²SCAN": {"100 °C": "39%", "400 °C": "25%"}, "sets_the_barrier_in": ["r²SCAN"]}, {"step": "O moves into the vacancy", "top": "a saddle", "sites": ["InGa2", "In2Ga"], "O_moves_Å": 1.88, "film's_change": {"furthest_move": "O by 1.88 Å", "move_over_0.5_Å": "7 O, 1 Ga and 1 In", "bonds_broken": "3 In–O and 2 Ga–O", "bonds_made": "4 In–O and 3 Ga–O"}, "moving_O's_metals": "Ga at 2.08 Å (5 O), In at 2.17 Å (5 O), In at 2.39 Å (6 O)", "atoms_within_3.5_Å_of_the_moving_O_xyz": "O 0.00 0.00 0.00; Ga 1.61 -1.18 0.57; In -1.85 0.07 1.12; In -0.77 -1.74 -1.44; O 0.20 -2.49 0.40; Ga 0.95 1.47 1.94; O 2.33 0.58 1.08; In -0.21 2.66 -0.76; O -2.02 1.94 0.09; O -2.81 -0.71 -0.56; O -0.75 0.97 2.77; O 2.65 -1.64 -0.92; O 0.83 3.04 1.08", "imaginary_wavenumber_cm⁻¹": 112, "over_the_lowest_site_eV": {"r²SCAN": 1.62, "HSE06": 1.75, "DD-PBE0": 1.81, "HISS": 2.21, "HSE06, relaxed": 1.73}, "prefactor_from_r²SCAN's_lowest_site_THz": {"100 °C": 28.0, "200 °C": 32.0, "300 °C": 34.0, "400 °C": 36.0}, "share_of_the_network's_resistance_in_r²SCAN": {"100 °C": "2%", "400 °C": "7%"}, "sets_the_barrier_in": ["HISS"]}, {"step": "O moves into the vacancy", "top": "a saddle", "sites": ["In3Ga", "InGa2"], "O_moves_Å": 1.76, "film's_change": {"furthest_move": "O by 1.76 Å", "move_over_0.5_Å": "3 O", "bonds_broken": "2 Ga–O", "bonds_made": "1 In–O and 1 Ga–O"}, "moving_O's_metals": "Ga at 1.79 Å (4 O), In at 2.14 Å (5 O)", "atoms_within_3.5_Å_of_the_moving_O_xyz": "O 0.00 0.00 0.00; Ga 1.04 -1.23 0.77; In -1.93 -0.72 -0.57; O -0.66 -1.80 -1.85; Ga 0.11 -0.35 -2.69; O -1.15 1.02 -2.50; O -2.08 -1.78 1.18; O 1.42 -0.59 2.61; O -0.27 3.04 -0.11; O 2.83 -1.17 0.27; O 0.82 -3.10 0.58; Ga 1.50 2.96 0.41; O 2.58 2.04 -0.72; Ga -0.95 2.68 -1.81; O 1.85 0.24 -2.95", "imaginary_wavenumber_cm⁻¹": 94, "over_the_lowest_site_eV": {"r²SCAN": 1.46, "HSE06": 1.47, "DD-PBE0": 1.5, "HISS": 1.69, "HSE06, relaxed": 1.46}, "prefactor_from_r²SCAN's_lowest_site_THz": {"100 °C": 1.3, "200 °C": 1.9, "300 °C": 2.3, "400 °C": 2.6}, "share_of_the_network's_resistance_in_r²SCAN": {"100 °C": "7%", "400 °C": "6%"}}, {"step": "the film rearranges about the defect", "top": "a saddle", "sites": ["In4"], "O_moves_Å": 0.51, "film's_change": {"furthest_move": "O by 2.24 Å", "move_over_0.5_Å": "18 O, 6 In and 3 Ga", "bonds_broken": "10 In–O and 4 Ga–O", "bonds_made": "11 In–O and 4 Ga–O"}, "moving_O's_metals": "Ga at 1.79 Å (4 O), Ga at 1.84 Å (5 O)", "atoms_within_3.5_Å_of_the_moving_O_xyz": "O 0.00 0.00 0.00; Ga -1.53 0.76 0.55; Ga 0.58 -0.63 -1.63; O -0.75 -2.31 -1.28; In 0.03 -0.96 2.69; O 1.76 0.90 -2.11; O -1.65 0.34 2.38; O -2.97 -0.20 -0.03; O -1.79 2.51 0.14; O 2.05 -1.82 -1.45; O 1.28 0.72 2.74; Ga -2.41 -1.86 -0.70; O 2.32 -1.61 1.75; O 0.06 -0.57 -3.42; O -0.70 -2.75 2.00", "imaginary_wavenumber_cm⁻¹": 41, "over_the_lowest_site_eV": {"r²SCAN": 1.55, "HSE06": 1.68, "DD-PBE0": 1.76, "HISS": 2.26, "HSE06, relaxed": 1.68}, "prefactor_from_r²SCAN's_lowest_site_THz": {"100 °C": 5.9, "200 °C": 6.2, "300 °C": 6.4, "400 °C": 6.5}, "share_of_the_network's_resistance_in_r²SCAN": {"100 °C": "0%", "400 °C": "0%"}, "sets_the_barrier_in": ["HSE06", "DD-PBE0", "HSE06, relaxed"]}], "long-range_barrier_eV": {"r²SCAN": 1.51, "HSE06": 1.68, "DD-PBE0": 1.76, "HISS": 2.21, "HSE06, relaxed": 1.68}, "its_range_across_methods": {"eV": 0.7, "percent_of_their_mean": 39}, "that_barrier_plus_the_lowest_site's_formation_energy_eV": {"r²SCAN": 3.25, "HSE06": 3.63, "DD-PBE0": 4.53, "HISS": 4.99, "HSE06, relaxed": 3.7}, "plainly_relaxed_vacancies_over_the_lowest_site_in_r²SCAN_eV": {"least": 0.0, "median": 1.84}, "level_(+2/0)_between_the_lowest_forms,_from_the_conduction_edge_eV": {"r²SCAN": 0.26, "HSE06": 0.05, "DD-PBE0": -0.35, "HISS": -0.21, "HSE06, relaxed": 0.01}, "diffusivity": {"100 °C": {"log10_of_D_in_cm²/s": {"r²SCAN": -21.8, "HSE06": -22.3, "DD-PBE0": -23.0, "HISS": -27.8, "HSE06, relaxed": -22.3}, "range_in_decades": 6.0, "log10_of_D_at_the_edge": {"r²SCAN": -21.8, "HSE06": -22.3, "DD-PBE0": -31.7, "HISS": -33.8, "HSE06, relaxed": -22.3}}, "200 °C": {"log10_of_D_in_cm²/s": {"r²SCAN": -17.5, "HSE06": -17.8, "DD-PBE0": -18.3, "HISS": -21.8, "HSE06, relaxed": -17.8}, "range_in_decades": 4.3, "log10_of_D_at_the_edge": {"r²SCAN": -17.5, "HSE06": -17.8, "DD-PBE0": -24.8, "HISS": -26.4, "HSE06, relaxed": -17.8}}, "300 °C": {"log10_of_D_in_cm²/s": {"r²SCAN": -14.6, "HISS": -17.9}, "range_in_decades": 3.3, "log10_of_D_at_the_edge": {"r²SCAN": -14.6}}, "400 °C": {"log10_of_D_in_cm²/s": {"r²SCAN": -12.7, "HSE06": -12.9, "DD-PBE0": -13.1, "HSE06, relaxed": -12.9}, "range_in_decades": 2.6, "log10_of_D_at_the_edge": {"r²SCAN": -12.7, "HSE06": -12.9, "DD-PBE0": -17.1, "HISS": -18.3, "HSE06, relaxed": -12.9}}}, "Arrhenius_fit_of_D": {"activation_energy_eV": {"r²SCAN": 1.52, "HSE06": 1.57, "DD-PBE0": 1.64, "HISS": 2.08, "HSE06, relaxed": 1.57}, "log10_of_D0_in_cm²/s": {"r²SCAN": -1.3, "HSE06": -1.1, "DD-PBE0": -0.8, "HISS": 0.3, "HSE06, relaxed": -1.1}}, "notes": ["In the search, the defect was undone at 67 minima of charge +2, and gains of up to 0.19 eV were added back at 5 of all 499. Without that, r²SCAN's barrier in the search would be 1.71 eV and not 1.52.", "Of the minima that the fit picked, 1 was converged and kept."], "run_times": ["rough r²SCAN relaxations of a search, in our DFT code, 9 runs (180 atoms): 44 to 221 s each on 8 vCPUs (AMD EPYC).", "rough r²SCAN searches for saddles, from guesses or nudged elastic bands, with their descents, in our DFT code, 210 runs (179 atoms): 32 to 151 s each on one H200.", "rough r²SCAN relaxations of a search, in our DFT code, 237 runs (180 atoms): 8 to 42 s each on one H200.", "rough r²SCAN nudged elastic bands with twice the images, and their saddles and descents, in our DFT code, 4 runs (179 atoms): 41 to 138 s each on one H200.", "r²SCAN relaxation and single point, in our DFT code, 8 runs (179 atoms): 12 to 15 s each on one H200.", "single points in HSE06, DD-PBE0, HISS, with the search for lower states, in our DFT code, 17 runs (179 atoms): 40 to 63 s each on one H200.", "HSE06 relaxation and single point, in our DFT code, 8 runs (179 atoms): 22 to 27 s each on one H200.", "the whole cell's rough r²SCAN force constants, by finite differences, in our DFT code, 16 runs (179 atoms): 129 to 175 s each on one H200.", "r²SCAN saddle search and single point, in our DFT code, 9 runs (179 atoms): 13 to 19 s each on one H200.", "HSE06 saddle search and single point, in our DFT code, 9 runs (179 atoms): 29 to 42 s each on one H200.", "the molecule O₂ in each method, in our DFT code (2 atoms): 256 s on 8 vCPUs (AMD EPYC).", "r²SCAN relaxation and single point, in our DFT code (179 atoms): 207 s on 8 vCPUs (AMD EPYC).", "single points in HSE06, DD-PBE0, HISS, with the search for lower states, in our DFT code (179 atoms): 51 s on one H100.", "HSE06 relaxation and single point, in our DFT code (179 atoms): 23 s on one H100.", "the whole cell's rough r²SCAN force constants, by finite differences, in our DFT code (179 atoms): 149 s on one H100."]}